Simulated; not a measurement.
{"material": "amorphous Si₆₂Al₃₈ oxynitride with 7% N", "family": "silicate, aluminate and oxynitride glasses", "design": {"Al": 38, "Mg": 0, "Sr": 0, "La": 0, "Y": 0, "Sc": 0, "Ta": 0, "Ti": 0, "nitrogen": 7}, "nominal_atomic_percent": {"Si": 22.55, "Al": 13.82, "O": 59.17, "N": 4.45}, "method": "One small cell of this glass, which a learned potential quenched from the melt. r²SCAN in the DFT code relaxed the atoms without spin, in a cell whose volume the potential had set, and HSE06 was run on the result. A gap lies between a cell's highest filled and lowest empty levels at Γ, so tail and defect states count. The formation energy is from the elements' crystals and O₂ and N₂ molecules, with no correction. The quench is many orders of magnitude faster than any real melt's, and the glass has no hydrogen or pores, so a deposited film may be denser or lighter. This composition may crystallise, unmix or lose nitrogen when it is really melted.", "check_against_measurements": "None of these values has been checked against measurements.", "atoms_in_the_cell": {"Al": 12, "N": 4, "O": 48, "Si": 18}, "shows_crystalline_order": false, "formation_energy_ev_per_atom": -2.766, "r2scan_gap_ev": 3.976, "hse06_gap_ev": 4.957, "relaxation": {"converged": true, "steps": 5, "energy_change_ev": -0.084, "largest_force_left_ev_per_angstrom": 0.047}, "structure_from_the_learned_potential": {"cubic_cell_side_angstrom": 10.32, "positions_angstrom": {"Al": [[1.356, 10.138, 0.442], [8.734, 9.206, 9.052], [7.448, 8.446, 1.821], [4.849, 2.004, 6.835], [6.303, 7.993, 9.134], [8.296, 7.336, 4.126], [0.379, 7.994, 6.489], [7.598, 1.652, 5.978], [3.063, 0.042, 5.471], [2.123, 4.044, 9.631], [3.161, 1.607, 8.677], [8.96, 0.257, 3.579]], "N": [[6.93, 4.24, 2.838], [2.219, 0.025, 9.053], [7.434, 8.805, 7.772], [5.935, 3.529, 0.297]], "O": [[3.685, 4.741, 4.431], [9.716, 4.995, 2.44], [2.172, 0.92, 1.531], [6.714, 8.12, 4.988], [7.182, 0.983, 10.154], [8.566, 1.098, 2.066], [10.291, 8.949, 8.048], [1.958, 2.901, 8.224], [6.144, 6.242, 9.336], [5.941, 1.364, 5.773], [9.913, 3.649, 7.704], [0.397, 1.143, 7.343], [4.298, 7.152, 3.684], [4.289, 3.611, 6.773], [2.215, 8.584, 0.483], [9.158, 2.536, 9.97], [1.257, 6.549, 6.663], [1.103, 3.018, 5.591], [8.117, 1.715, 7.639], [4.771, 0.991, 0.7], [9.754, 10.304, 10.275], [8.692, 8.894, 3.09], [4.762, 8.758, 9.535], [2.01, 5.765, 2.761], [2.558, 1.21, 4.321], [1.284, 3.219, 3.01], [8.367, 5.674, 4.618], [8.146, 0.042, 5.318], [4.524, 5.263, 1.936], [0.009, 1.102, 4.107], [8.023, 5.177, 0.466], [4.343, 9.391, 4.872], [6.064, 4.982, 5.426], [2.589, 5.413, 8.763], [3.939, 6.187, 6.603], [2.749, 7.917, 8.192], [4.319, 2.773, 2.381], [1.162, 4.409, 0.647], [3.396, 0.984, 6.938], [1.597, 9.406, 6.253], [5.966, 8.89, 2.633], [9.124, 8.05, 5.668], [7.637, 8.517, 0.049], [5.02, 1.777, 8.635], [8.008, 3.082, 5.104], [3.108, 2.674, 10.257], [7.762, 6.797, 2.424], [7.468, 4.1, 8.499]], "Si": [[5.261, 8.435, 4.004], [3.163, 8.776, 9.483], [8.16, 5.227, 2.063], [4.506, 4.867, 5.828], [8.632, 2.988, 8.458], [7.719, 8.935, 6.129], [5.453, 3.912, 1.938], [5.8, 1.862, 10.089], [0.771, 2.719, 7.116], [1.155, 10.108, 7.713], [3.497, 1.822, 1.321], [7.339, 4.429, 4.564], [8.681, 1.217, 0.483], [6.787, 4.84, 9.773], [1.244, 2.111, 4.204], [2.628, 6.427, 7.544], [0.96, 4.596, 2.214], [3.592, 5.774, 3.185]]}}, "structure_relaxed_by_dft": {"cubic_cell_side_angstrom": 10.32, "positions_angstrom": {"Al": [[1.382, 10.144, 0.424], [8.716, 9.223, 9.045], [7.451, 8.438, 1.815], [4.85, 2.03, 6.817], [6.295, 7.973, 9.117], [8.294, 7.325, 4.114], [0.387, 7.988, 6.49], [7.591, 1.669, 5.982], [3.072, 0.056, 5.454], [2.142, 4.052, 9.646], [3.169, 1.612, 8.673], [8.938, 0.259, 3.589]], "N": [[6.929, 4.232, 2.863], [2.231, 0.018, 9.038], [7.426, 8.8, 7.761], [5.921, 3.521, 0.309]], "O": [[3.692, 4.741, 4.437], [9.716, 5.023, 2.442], [2.18, 0.922, 1.518], [6.726, 8.112, 4.973], [7.185, 0.992, 10.131], [8.543, 1.092, 2.065], [10.278, 8.956, 8.038], [1.949, 2.897, 8.238], [6.131, 6.225, 9.325], [5.938, 1.425, 5.735], [9.907, 3.647, 7.712], [0.393, 1.144, 7.329], [4.311, 7.146, 3.677], [4.257, 3.625, 6.793], [2.228, 8.595, 0.484], [9.169, 2.539, 9.991], [1.271, 6.547, 6.654], [1.105, 3.014, 5.605], [8.115, 1.706, 7.647], [4.77, 0.969, 0.695], [9.743, 10.305, 10.282], [8.707, 8.891, 3.079], [4.767, 8.75, 9.531], [2.015, 5.776, 2.761], [2.541, 1.215, 4.313], [1.26, 3.23, 3.026], [8.37, 5.677, 4.634], [8.123, 0.049, 5.319], [4.52, 5.243, 1.946], [10.307, 1.102, 4.115], [8.005, 5.172, 0.476], [4.355, 9.402, 4.861], [6.07, 4.933, 5.457], [2.593, 5.419, 8.759], [3.952, 6.204, 6.602], [2.743, 7.917, 8.192], [4.323, 2.749, 2.393], [1.164, 4.406, 0.659], [3.399, 1.004, 6.921], [1.6, 9.409, 6.252], [5.971, 8.905, 2.618], [9.139, 8.056, 5.646], [7.646, 8.5, 0.035], [5.034, 1.779, 8.622], [8.055, 3.085, 5.118], [3.141, 2.681, 10.257], [7.749, 6.79, 2.43], [7.455, 4.068, 8.513]], "Si": [[5.255, 8.436, 3.983], [3.165, 8.773, 9.482], [8.147, 5.215, 2.075], [4.502, 4.869, 5.841], [8.642, 2.975, 8.47], [7.721, 8.927, 6.109], [5.453, 3.897, 1.96], [5.787, 1.857, 10.088], [0.77, 2.726, 7.125], [1.155, 10.11, 7.703], [3.511, 1.817, 1.318], [7.349, 4.424, 4.588], [8.664, 1.23, 0.492], [6.782, 4.825, 9.779], [1.223, 2.124, 4.216], [2.64, 6.43, 7.541], [0.96, 4.611, 2.224], [3.594, 5.767, 3.191]]}}, "run_times": ["a learned potential's quench at 7 K/ps in LAMMPS, 4 melts to a run, 4 runs (396 to 404 atoms): 4,664 to 5,535 s each on 4 vCPUs (AMD EPYC).", "a learned potential's quench of 6 small cells in LAMMPS (80 atoms): 216 s on 4 vCPUs (AMD EPYC).", "r²SCAN relaxation, 6 runs (77 to 82 atoms): 17 to 38 s each on 16 vCPUs (AMD EPYC).", "r²SCAN single point, 6 runs (77 to 82 atoms): 5 to 9 s each on 16 vCPUs (AMD EPYC).", "HSE06 single point, 6 runs (77 to 82 atoms): 16 to 24 s each on 16 vCPUs (AMD EPYC)."]}